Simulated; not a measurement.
{"material": "Pm-3m NiAl(110) on Fm-3m PbTe(110)", "family": "metals on semiconductors and insulators", "design": {"substrate": "PbTe", "film": "NiAl", "fit": 1}, "method": "One abrupt interface between two stoichiometric slabs in vacuum, at 0 K, with the film strained to the substrate. Indices are on the axes of each space group's standard setting. Each crystal was relaxed beforehand in r²SCAN+rVV10 in VASP. The learned potential PET-MAD ranked its faces and endings, and with D3 chose the arrangement, and but for magnetic metals and some other magnets set the film's thinning and inner displacements and each slab's far face, which DFT holds as they are. r²SCAN+rVV10 in our DFT code (PAW, 480 eV, dipole correction) relaxed up to 6 Å on each side of the interface, and the same atoms of each slab alone, for up to three pairs of endings. The values are those of the pair with the highest work of separation less the cost of its two cuts, which is the potential's. Band edges are those of the unstrained bulk crystals in HSE06, plus any spin–orbit shift, lined up by the atoms' potentials in each slab's middle, and followed to the interface along any field there. The spin–orbit shifts of PbTe are HSE06's own, on that build. They're how far the whole zone's edges move, against the mean potential, when the coupling is turned on.", "check_against_measurements": {"summary": "The barriers were compared with published measurements on 249 pairs, whatever face was measured and with a pair's two barriers related by its measured gap, and were 0.45 eV off for electrons and 0.53 for holes (root mean square), with the largest misses on wide gaps. Their differences between two substrates under one metal beat predicting none, though for electrons only narrowly without the gaps of over 5 eV, but those between two metals on one substrate didn't: they were 0.44 eV off against 0.38, though 70% of those measured at 0.2 eV or more had the right sign. The works were compared with those of 62 pairs, mostly from liquid drops on ceramics or glass and then raised by 28% (the median by which the solid metals' calculated surface energies exceed their liquids' measured surface tensions), and were 0.76 J/m² too high on average, most of all on nitrides, SiC and diamond, and their differences were worse than predicting none (1.04 against 0.54 J/m²). The dipole is unchecked. Where two metals' barriers were calculated to differ by 0.65 eV or more, the measured difference was typically a third of that, so a ranking of metals is the calculation's, and may not hold in real contacts. The 25 electron barriers that were calculated at 0.6 eV or less, with 1.5 eV or more for holes, were 0.5 eV too low on average. About a fifth of the library was added after this comparison: most of its magnets, ordered alloys and semimetals, every crystal of over 24 atoms, and those with Pr, Nd or a noble gas. Eleven electron barriers with those metals, seven of them Cr's, were then 0.77 eV off, or 0.43 without Cr on BN, which was 2.2 eV too low. Three more were stopped unfinished.", "properties": {"electron barrier": {"bar": "missed, with an error in a change of substrate of 0.63 eV, against a bar of 0.40 and 1.31 for predicting no change", "least_change_taken_as_resolved": "0.65 eV"}, "hole barrier": {"bar": "missed, with an error in a change of substrate of 0.80 eV, against a bar of 0.40 and 1.71 for predicting no change", "least_change_taken_as_resolved": "0.8 eV"}}, "failed": {"a barrier's change between two metals on one substrate": "an error of 0.44 eV, against a bar of 0.40 and 0.38 for predicting no change", "work of separation": "an error in a change of 1.04 J/m², against a bar of 0.45 and 0.54 for predicting no change"}}, "known_limit": "Against measurements of liquid metals on crystals with a gap, this method's works of separation did worse than predicting no change. They are those of ideal, clean faces, and can be many times the measured ones, above all on diamond, SiC and nitrides. Our DFT code often warns that a k-mesh, which is shifted off Γ, lacks the crystal's symmetry. For 107 bulk crystals with that warning, the HSE06 gaps were within 0.1 eV of VASP's. Its effect on the slabs is untested.", "warnings": ["Nothing tests how far the two crystals would react in time, or whether this interface could be grown. Other faces, endings or oxygen contents can give very different values."], "caution": "Some of these results are doubtful; see the notes after them.", "substrate": {"formula": "PbTe", "space_group": "Fm-3m", "lattice_lengths_A": [6.508, 6.508, 6.508], "face": "(110)", "cells_in_the_ending": 1, "outer_planes_before_relaxing": "PbTe, PbTe at 2.3 Å", "on_the_relaxed_bare_face": "each element's outermost atom lies at a depth of 0.0 Å for Te and 0.2 Å for Pb", "hse06_gap_eV": 0.2, "r2scan_rvv10_gap_without_spin_orbit_coupling_eV": 1.03, "spin_orbit_coupling_included": true, "bare_ionisation_energy_eV": 4.75, "bare_electron_affinity_eV": 4.54}, "film": {"formula": "NiAl", "space_group": "Pm-3m", "lattice_lengths_A": [2.857, 2.857, 2.857], "face": "(110)", "cells_in_the_ending": 1, "outer_planes_before_relaxing": "NiAl, NiAl at 2.0 Å", "on_the_relaxed_bare_face": "each element's outermost atom lies at a depth of 0.0 Å for Al and 0.2 Å for Ni", "note": "The lattice lengths are the unstrained crystal's, and the bare levels the strained film's.", "bare_work_function_eV": 4.88}, "fit": "8 cells of NiAl(110) on 3 of PbTe(110), with [1-10] along [1-1-2], in 89.8 Å² and 156 atoms; the film is strained by −1.4% and −1.4% in the plane and +0.9% along its normal", "values": {"electron_barrier_eV": null, "hole_barrier_eV": null, "work_of_separation_J_per_m2": 1.0, "shortest_distance_across_A": 2.66, "interface_dipole_eV": null}, "standard_errors": {"electron_barrier_eV": null, "hole_barrier_eV": null, "interface_dipole_eV": null}, "definitions": {"electron_barrier_eV": "The substrate's conduction edge less the Fermi level.", "hole_barrier_eV": "The Fermi level less the substrate's valence edge.", "work_of_separation_J_per_m2": "The energy to part the interface into two relaxed slabs, with the film still strained.", "shortest_distance_across_A": "The shortest distance between an atom of the substrate and one of the film.", "interface_dipole_eV": "How far joining raises the film's levels against the substrate's, from where a common vacuum level puts them.", "standard_errors": "Rough allowances for tied endings, a field in a slab, charge in r²SCAN's bands or a semimetal's gap on the k-mesh. They aren't statistical, and leave out the method's own error."}, "search": ["the learned potential PET-MAD, with D3's dispersion, relaxed 32 placings, and has a work of separation of 1.00 J/m² for this one", "PbTe ends, before relaxing and in one cell of its face, in PbTe, PbTe at 2.3 Å", "NiAl ends, before relaxing and in one cell of its face, in NiAl, NiAl at 2.0 Å"], "other_endings": [], "bonding": "shortest distance across 2.66 Å (Ni–Te, the film's atom first); contacts within 1.17 times their covalent radii and 0.7 Å of both atoms' shortest: Ni–Te 4.5 per nm² at 2.66–2.74 Å, Al–Te 4.5 per nm² at 2.83–2.95 Å, Ni–Pb 4.5 per nm² at 2.87–2.91 Å, Al–Pb 2.2 per nm² at 2.97–2.98 Å", "structure": {"cell_A": [[4.602, 6.508, 0.0], [-9.203, 6.508, 0.0], [0.0, 0.0, 48.0]], "symbols": "Pb Te Pb Te Pb Te Pb Te Pb Te Pb Te Pb Te Pb Te Pb Te Pb Te Pb Te Pb Te Pb Te Pb Te Pb Te Pb Te Pb Te Pb Te Pb Te Pb Te Pb Te Pb Te Pb Te Pb Te Pb Te Pb Te Pb Te Pb Te Pb Te Pb Te Ni Al Ni Al Ni Al Ni Al Ni Al Ni Al Ni Al Ni Al Ni Al Ni Al Ni Al Ni Al Ni Al Ni Al Ni Al Ni Al Ni Al Ni Al Ni Al Ni Al Ni Al Ni Al Ni Al Ni Al Ni Al Ni Al Ni Al Ni Al Ni Al Ni Al Ni Al Ni Al Ni Al Ni Al Ni Al Ni Al Ni Al Ni Al Ni Al Ni Al Ni Al Ni Al Ni Al Ni Al Ni Al Ni Al Ni Al Ni Al", "substrate_atoms": 60, "positions_from_the_learned_potential_A": [[-2.3, 9.92, 7.42], [-6.9, 6.44, 7.24], [-4.6, 6.51, 9.35], [-4.6, 9.74, 9.47], [-2.3, 9.76, 11.88], [-6.9, 6.51, 11.88], [-4.6, 13.02, 14.19], [-4.6, 9.76, 14.19], [-2.3, 9.76, 16.49], [-2.3, 6.51, 16.49], [-4.6, 6.51, 18.79], [-4.6, 9.76, 18.79], [-2.3, 9.76, 21.09], [-6.9, 6.51, 21.09], [-4.6, 6.51, 23.39], [-4.6, 9.76, 23.39], [-2.35, 9.85, 25.7], [-2.3, 6.49, 25.57], [-4.36, 6.69, 27.97], [-4.82, 9.74, 27.98], [2.3, 3.42, 7.42], [2.3, 6.44, 7.24], [-4.6, 13.01, 9.35], [-0.0, 3.23, 9.47], [-6.9, 9.76, 11.88], [2.3, 6.51, 11.88], [0.0, 6.51, 14.19], [0.0, 3.25, 14.19], [-6.9, 9.76, 16.49], [-6.9, 6.51, 16.49], [0.0, 0.0, 18.79], [-0.0, 3.25, 18.79], [-6.9, 9.76, 21.09], [2.3, 6.51, 21.09], [0.0, 0.0, 23.39], [0.0, 3.25, 23.39], [2.3, 3.26, 25.63], [-6.87, 6.5, 25.62], [-9.2, 6.51, 28.15], [0.21, 3.26, 27.98], [-2.3, 3.42, 7.42], [-2.3, 6.44, 7.24], [-0.0, 6.51, 9.35], [-0.0, 9.74, 9.47], [-2.3, 3.25, 11.88], [-2.3, 6.51, 11.88], [-4.6, 6.51, 14.19], [-0.0, 9.76, 14.19], [-2.3, 3.25, 16.49], [2.3, 6.51, 16.49], [-0.0, 6.51, 18.79], [-4.6, 3.25, 18.79], [-2.3, 3.25, 21.09], [-2.3, 6.51, 21.09], [-0.0, 6.51, 23.39], [-0.0, 9.76, 23.39], [-2.24, 3.17, 25.7], [2.28, 6.49, 25.62], [-0.26, 6.31, 27.99], [-0.01, 9.76, 28.37], [0.0, 7.34, 40.6], [-2.3, 6.52, 40.76], [-1.15, 5.71, 38.61], [-1.15, 8.15, 38.66], [0.0, 7.33, 36.63], [-2.3, 6.52, 36.62], [-1.15, 5.7, 34.59], [-1.16, 8.15, 34.6], [-0.0, 7.34, 32.59], [-2.3, 6.52, 32.58], [-1.16, 5.74, 30.58], [-1.19, 8.14, 30.52], [-2.3, 4.08, 40.6], [-4.6, 3.27, 40.76], [-3.45, 2.45, 38.61], [-3.45, 4.89, 38.66], [-2.3, 4.08, 36.63], [-4.6, 3.26, 36.62], [-3.45, 2.45, 34.6], [-3.45, 4.89, 34.6], [-2.3, 4.08, 32.57], [-4.6, 3.26, 32.57], [-3.45, 2.44, 30.59], [-3.41, 4.9, 30.52], [-2.3, 8.96, 40.6], [-4.6, 8.15, 40.76], [-3.45, 7.33, 38.61], [-3.45, 9.77, 38.66], [-2.3, 8.96, 36.63], [-4.6, 8.15, 36.62], [-3.46, 7.33, 34.59], [-3.46, 9.77, 34.59], [-2.3, 8.95, 32.56], [-4.61, 8.15, 32.54], [-3.44, 7.3, 30.58], [-3.41, 9.81, 30.49], [-4.6, 5.71, 40.6], [-6.9, 4.9, 40.76], [-5.75, 4.08, 38.61], [-5.75, 6.52, 38.66], [-4.6, 5.7, 36.63], [-6.9, 4.89, 36.62], [-5.75, 4.08, 34.59], [-5.75, 6.51, 34.6], [-4.6, 5.69, 32.58], [-6.9, 4.89, 32.58], [-5.75, 4.09, 30.59], [-5.81, 6.52, 30.59], [-4.6, 10.59, 40.6], [2.3, 3.27, 40.76], [-5.75, 8.96, 38.61], [3.45, 4.89, 38.66], [-4.6, 10.59, 36.63], [2.3, 3.26, 36.62], [-5.76, 8.95, 34.57], [-5.75, 11.39, 34.6], [-4.6, 10.58, 32.55], [2.3, 3.26, 32.5], [-5.7, 8.96, 30.49], [3.41, 4.88, 30.55], [-6.9, 7.34, 40.6], [0.0, 0.02, 40.76], [-8.05, 5.71, 38.61], [1.15, 1.64, 38.66], [-6.9, 7.33, 36.63], [0.0, 0.01, 36.62], [-8.05, 5.7, 34.62], [1.15, 1.65, 34.6], [-6.91, 7.34, 32.63], [-0.0, 0.01, 32.62], [-8.08, 5.75, 30.65], [-8.02, 8.15, 30.54], [2.3, 5.71, 40.6], [0.0, 4.9, 40.76], [1.15, 4.08, 38.61], [1.15, 6.52, 38.66], [2.3, 5.7, 36.63], [0.0, 4.89, 36.62], [1.16, 4.08, 34.57], [1.14, 6.52, 34.61], [2.3, 5.69, 32.63], [0.0, 4.89, 32.54], [1.1, 4.07, 30.49], [1.2, 6.52, 30.59], [0.0, 2.46, 40.6], [-2.3, 1.64, 40.76], [-1.15, 0.82, 38.61], [-1.15, 3.27, 38.66], [0.0, 2.45, 36.63], [-2.3, 1.64, 36.62], [-1.15, 0.83, 34.62], [-1.15, 3.27, 34.59], [-0.0, 2.45, 32.55], [-2.3, 1.63, 32.58], [3.48, 7.29, 30.65], [-1.19, 3.23, 30.49]], "relaxed_positions_A": [[-2.3, 9.92, 7.42], [-6.9, 6.44, 7.24], [-4.6, 6.51, 9.35], [-4.6, 9.74, 9.47], [-2.3, 9.76, 11.88], [-6.9, 6.51, 11.88], [-4.6, 13.02, 14.19], [-4.6, 9.76, 14.19], [-2.3, 9.76, 16.49], [-2.3, 6.51, 16.49], [-4.6, 6.51, 18.79], [-4.6, 9.76, 18.79], [-2.3, 9.76, 21.09], [-6.9, 6.51, 21.09], [-4.6, 6.51, 23.39], [-4.6, 9.76, 23.39], [-2.33, 9.83, 25.66], [-2.3, 6.5, 25.59], [-4.46, 6.73, 27.91], [-4.83, 9.79, 28.0], [2.3, 3.42, 7.42], [2.3, 6.44, 7.24], [-4.6, 13.01, 9.35], [-0.0, 3.23, 9.47], [-6.9, 9.76, 11.88], [2.3, 6.51, 11.88], [0.0, 6.51, 14.19], [0.0, 3.25, 14.19], [-6.9, 9.76, 16.49], [-6.9, 6.51, 16.49], [0.0, 0.0, 18.79], [0.0, 3.25, 18.79], [-6.9, 9.76, 21.09], [2.3, 6.51, 21.09], [0.0, 0.0, 23.39], [0.0, 3.25, 23.39], [2.3, 3.26, 25.58], [-6.87, 6.5, 25.63], [-9.2, 6.5, 28.1], [0.23, 3.22, 28.0], [-2.3, 3.42, 7.42], [-2.3, 6.44, 7.24], [-0.0, 6.51, 9.35], [-0.0, 9.74, 9.47], [-2.3, 3.25, 11.88], [-2.3, 6.51, 11.88], [-4.6, 6.51, 14.19], [0.0, 9.76, 14.19], [-2.3, 3.25, 16.49], [2.3, 6.51, 16.49], [0.0, 6.51, 18.79], [-4.6, 3.25, 18.79], [-2.3, 3.25, 21.09], [-2.3, 6.51, 21.09], [0.0, 6.51, 23.39], [0.0, 9.76, 23.39], [-2.27, 3.18, 25.66], [2.27, 6.52, 25.63], [-0.15, 6.27, 27.92], [-0.0, 9.76, 28.32], [0.0, 7.33, 40.61], [-2.3, 6.52, 40.77], [-1.15, 5.7, 38.63], [-1.15, 8.14, 38.68], [-0.0, 7.33, 36.64], [-2.3, 6.51, 36.63], [-1.15, 5.7, 34.58], [-1.16, 8.14, 34.59], [-0.01, 7.34, 32.54], [-2.3, 6.51, 32.58], [-1.17, 5.74, 30.58], [-1.18, 8.12, 30.47], [-2.3, 4.08, 40.61], [-4.6, 3.26, 40.77], [-3.45, 2.45, 38.63], [-3.45, 4.89, 38.68], [-2.3, 4.07, 36.64], [-4.6, 3.26, 36.63], [-3.45, 2.45, 34.6], [-3.45, 4.88, 34.59], [-2.3, 4.08, 32.52], [-4.6, 3.26, 32.57], [-3.48, 2.45, 30.59], [-3.42, 4.9, 30.47], [-2.3, 8.96, 40.61], [-4.6, 8.15, 40.77], [-3.45, 7.33, 38.63], [-3.45, 9.77, 38.68], [-2.3, 8.95, 36.64], [-4.6, 8.14, 36.63], [-3.46, 7.33, 34.58], [-3.46, 9.76, 34.58], [-2.31, 8.95, 32.51], [-4.62, 8.14, 32.52], [-3.44, 7.29, 30.58], [-3.4, 9.81, 30.45], [-4.6, 5.7, 40.61], [-6.9, 4.89, 40.77], [-5.75, 4.07, 38.63], [-5.75, 6.51, 38.68], [-4.6, 5.7, 36.64], [-6.9, 4.89, 36.63], [-5.75, 4.07, 34.6], [-5.75, 6.51, 34.6], [-4.59, 5.69, 32.54], [-6.9, 4.89, 32.56], [-5.73, 4.07, 30.59], [-5.81, 6.51, 30.55], [-4.6, 10.59, 40.61], [2.3, 3.26, 40.77], [-5.75, 8.95, 38.63], [3.45, 4.89, 38.68], [-4.6, 10.58, 36.64], [2.3, 3.26, 36.63], [-5.76, 8.94, 34.55], [-5.75, 11.38, 34.6], [-4.6, 10.58, 32.51], [2.3, 3.26, 32.48], [-5.68, 8.97, 30.47], [3.4, 4.88, 30.52], [-6.9, 7.33, 40.61], [0.0, 0.01, 40.77], [-8.05, 5.7, 38.63], [1.15, 1.63, 38.68], [-6.9, 7.33, 36.64], [-0.0, 0.01, 36.63], [-8.06, 5.68, 34.62], [1.14, 1.65, 34.6], [-6.91, 7.33, 32.61], [-0.0, 0.01, 32.62], [-8.09, 5.75, 30.65], [-8.0, 8.15, 30.52], [2.3, 5.7, 40.61], [0.0, 4.89, 40.77], [1.15, 4.07, 38.63], [1.15, 6.51, 38.68], [2.3, 5.7, 36.64], [-0.0, 4.89, 36.63], [1.16, 4.09, 34.55], [1.14, 6.52, 34.6], [2.31, 5.7, 32.61], [0.01, 4.88, 32.52], [1.07, 4.06, 30.47], [1.21, 6.52, 30.55], [0.0, 2.45, 40.61], [-2.3, 1.64, 40.77], [-1.15, 0.82, 38.63], [-1.15, 3.26, 38.68], [-0.0, 2.45, 36.64], [-2.3, 1.63, 36.63], [-1.15, 0.83, 34.62], [-1.15, 3.27, 34.58], [-0.01, 2.45, 32.51], [-2.31, 1.63, 32.56], [3.49, 7.27, 30.65], [-1.2, 3.22, 30.45]], "largest_force_eV_per_A": 0.022}, "notes_on_the_results": {"warnings": ["Spin–orbit coupling may close or invert PbTe's gap, so its edges may be out by a few tenths of an eV.", "The comparison with measurements had no search of the whole zone, and took every spin–orbit shift from r²SCAN, so it doesn't test how the edges of PbTe are found here."], "why_null": "Values of electron_barrier_eV, hole_barrier_eV and interface_dipole_eV that aren't known to be sound are left out."}, "run_times": ["structure search with the learned potential PET-MAD and D3 (156 atoms): 150 s on 16 vCPUs (AMD EPYC).", "r²SCAN+rVV10 potentials and edges of a bulk crystal in our DFT code (2 atoms): 8 s on 16 vCPUs (Intel Xeon).", "HSE06 band edges of a bulk crystal in our DFT code (2 atoms): 7 s on 16 vCPUs (AMD EPYC).", "r²SCAN+rVV10 relaxation of a slab in our DFT code, 3 runs (60 to 156 atoms): 42 to 348 s each on 16 vCPUs (AMD EPYC, Intel Xeon).", "r²SCAN+rVV10 single point of a slab in our DFT code, 3 runs (60 to 156 atoms): 90 to 682 s each on 16 vCPUs (AMD EPYC).", "HSE06 band edges of PbTe, at listed points and over the zone, in our DFT code (2 atoms): 8 s on 16 vCPUs (AMD EPYC).", "HSE06 band edges of PbTe over the zone, without and with spin–orbit coupling, each started from r²SCAN, in our DFT code (2 atoms): 23 s on 16 vCPUs (Intel Xeon)."]}